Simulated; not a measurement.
{"series": "Ordered monolayers: O–H* + R–Si(OH)₃ → O–Si(OH)₂R* + H₂O; α-quartz SiO₂(10-10) with 7.6 vicinal silanols per nm²; 3.82 molecules per nm²", "what_changes": "the tail", "about": "These values are gathered from the members' own records, and the series may have further members that aren't given here. A pair of members is compared in the methods that have both. The methods disagree on it if two put it in opposite orders, each by more than any stated margin, and it's otherwise too close to tell if one is within that margin. Signs are counted likewise. A percentage is null where the mean size is within the margin. Agreement between methods doesn't show that they're right.", "quantities": [{"quantity": "the energy of the equation, per molecule, in eV", "methods_and_checks": ["Plane-wave PAW DFT in VASP 6.6.1, at 0 K with no vibrations. rev-vdW-DF2 relaxed the structures, and r²SCAN+rVV10, optB88-vdW and BEEF-vdW are single points on those. These calculations missed our marks against measured monolayers, as their changes of work function are off by 69 to 87%, mostly too negative, and their energies are unchecked. A second, harder search of 55 random layers found a packing over 0.1 eV lower for 3 of them, by up to 0.3 eV (16%). It moved their changes of work function, which depend strongly on the packing, by about 0.14 eV (12%) on average, and by up to 1.6 eV."], "members": [{"member": "R = butyl", "rev-vdW-DF2": -0.85, "r²SCAN+rVV10": -0.9, "optB88-vdW": -1.09, "BEEF-vdW": -0.57}, {"member": "R = phenyl", "rev-vdW-DF2": -0.67, "r²SCAN+rVV10": -0.78, "optB88-vdW": -0.93, "BEEF-vdW": -0.38}, {"member": "R = octyl", "rev-vdW-DF2": -1.2, "r²SCAN+rVV10": -1.26, "optB88-vdW": -1.59, "BEEF-vdW": -0.85}, {"member": "R = 1H,1H,2H,2H-perfluorodecyl", "rev-vdW-DF2": -1.12, "r²SCAN+rVV10": -1.35, "optB88-vdW": -1.72, "BEEF-vdW": -1.06}, {"member": "R = dodecyl", "rev-vdW-DF2": -1.55, "r²SCAN+rVV10": -1.61, "optB88-vdW": -2.08, "BEEF-vdW": -1.09}], "agreement": {"margin": 0.1, "all methods": {"on_each_member's_sign": {"agree": 5, "disagree": 0}, "on_each_pair's_order": {"agree": 8, "disagree": 0, "too_close_to_tell": 2}}, "r²SCAN+rVV10 against rev-vdW-DF2": {"on_each_member's_sign": {"agree": 5, "disagree": 0}, "on_each_pair's_order": {"agree": 9, "disagree": 0, "too_close_to_tell": 1}, "mean_difference": -0.102, "mean_absolute_difference_as_percent_of_the_mean_size": 9.5, "mean_absolute_difference_in_changes_between_members_as_percent_of_their_mean_size": 19.4}, "optB88-vdW against rev-vdW-DF2": {"on_each_member's_sign": {"agree": 5, "disagree": 0}, "on_each_pair's_order": {"agree": 9, "disagree": 0, "too_close_to_tell": 1}, "mean_difference": -0.404, "mean_absolute_difference_as_percent_of_the_mean_size": 37.5, "mean_absolute_difference_in_changes_between_members_as_percent_of_their_mean_size": 46.9}, "BEEF-vdW against rev-vdW-DF2": {"on_each_member's_sign": {"agree": 5, "disagree": 0}, "on_each_pair's_order": {"agree": 8, "disagree": 0, "too_close_to_tell": 2}, "mean_difference": 0.288, "mean_absolute_difference_as_percent_of_the_mean_size": 26.7, "mean_absolute_difference_in_changes_between_members_as_percent_of_their_mean_size": 41.2}}}, {"quantity": "the change of work function, in eV", "methods_and_checks": ["Plane-wave PAW DFT in VASP 6.6.1, at 0 K with no vibrations. rev-vdW-DF2 relaxed the structures, and r²SCAN+rVV10, optB88-vdW and BEEF-vdW are single points on those. These calculations missed our marks against measured monolayers, as their changes of work function are off by 69 to 87%, mostly too negative, and their energies are unchecked. A second, harder search of 55 random layers found a packing over 0.1 eV lower for 3 of them, by up to 0.3 eV (16%). It moved their changes of work function, which depend strongly on the packing, by about 0.14 eV (12%) on average, and by up to 1.6 eV."], "members": [{"member": "R = butyl", "rev-vdW-DF2": -0.31, "r²SCAN+rVV10": -0.29, "optB88-vdW": -0.31, "BEEF-vdW": -0.31}, {"member": "R = phenyl", "rev-vdW-DF2": -0.69, "r²SCAN+rVV10": -0.69, "optB88-vdW": -0.7, "BEEF-vdW": -0.7}, {"member": "R = octyl", "rev-vdW-DF2": -0.34, "r²SCAN+rVV10": -0.33, "optB88-vdW": -0.34, "BEEF-vdW": -0.35}, {"member": "R = 1H,1H,2H,2H-perfluorodecyl", "rev-vdW-DF2": 2.05, "r²SCAN+rVV10": 2.1, "optB88-vdW": 2.07, "BEEF-vdW": 2.08}, {"member": "R = dodecyl", "rev-vdW-DF2": -0.2, "r²SCAN+rVV10": -0.18, "optB88-vdW": -0.2, "BEEF-vdW": -0.21}], "agreement": {"margin": 0.3, "all methods": {"on_each_member's_sign": {"agree": 3, "disagree": 0, "too_close_to_tell": 2}, "on_each_pair's_order": {"agree": 7, "disagree": 0, "too_close_to_tell": 3}}, "r²SCAN+rVV10 against rev-vdW-DF2": {"on_each_member's_sign": {"agree": 3, "disagree": 0, "too_close_to_tell": 2}, "on_each_pair's_order": {"agree": 7, "disagree": 0, "too_close_to_tell": 3}, "mean_difference": 0.02, "mean_absolute_difference_as_percent_of_the_mean_size": 2.8, "mean_absolute_difference_in_changes_between_members_as_percent_of_their_mean_size": 2.0}, "optB88-vdW against rev-vdW-DF2": {"on_each_member's_sign": {"agree": 4, "disagree": 0, "too_close_to_tell": 1}, "on_each_pair's_order": {"agree": 7, "disagree": 0, "too_close_to_tell": 3}, "mean_difference": 0.002, "mean_absolute_difference_as_percent_of_the_mean_size": 0.8, "mean_absolute_difference_in_changes_between_members_as_percent_of_their_mean_size": 1.1}, "BEEF-vdW against rev-vdW-DF2": {"on_each_member's_sign": {"agree": 4, "disagree": 0, "too_close_to_tell": 1}, "on_each_pair's_order": {"agree": 7, "disagree": 0, "too_close_to_tell": 3}, "mean_difference": 0.0, "mean_absolute_difference_as_percent_of_the_mean_size": 1.7, "mean_absolute_difference_in_changes_between_members_as_percent_of_their_mean_size": 1.6}}}]}